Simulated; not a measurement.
{"property": "structure and energy of a dislocation's core", "host": "AlP", "host_structure": "zinc-blende", "dislocation": "Frank partial of interstitial type", "burgers_vector": "1/3⟨111⟩, 3.16 Å long", "line": "⟨110⟩", "fault_plane": "{111}", "form": "Al core: 5/7 ring, with every atom fourfold; P core: a bonding that the learned potential proposed (rings as seen along the line)", "series": "The Frank partial of interstitial type by host and by form, and the dislocations of AlP.", "cell": "A periodic cell of 312 atoms, 7.7 Å long along the line, has two straight dislocations of opposite sign, joined by a ribbon of extrinsic stacking fault. Each lies 19 Å from the nearest other, and the cell was strained to cancel its mean stress, except along the line. The two cores are chemically unlike, and can carry opposite charges, which shifts each one's electrostatic potential.", "method": "Plane-wave PAW DFT, at 0 K, with no vibrations or spin–orbit coupling. Every run has a cutoff of 330 eV (the middle of its fade, and below the program's default for many elements) and Gaussian smearing of 0.01 eV. r²SCAN relaxed the structures, at its own lattice. The values in HSE06 and a dielectric-dependent r²SCAN hybrid (13.6% exact exchange, which is 1/ε∞ in r²SCAN) are single points on those. Each supercell's energy follows the DFT code's search for lower electronic states, magnetic ones included. Forces are under 0.005 eV/Å on a 1×1×2 k-mesh that is shifted by a quarter step. The final energies and bands are on Γ-centred meshes, of 1×1×6 in r²SCAN, and 1×1×4 in HSE06 and the dielectric-dependent r²SCAN hybrid.", "search": "Classical potentials, fitted to other crystals of this sort or to this one, relaxed 7854 starts from elasticity, some after heating. DFT relaxed 3 of their low or well-known forms. The learned potential PET-MAD then relaxed 480 random leaps from the lowest, and DFT relaxed 3 of its other forms. Only neutral, stoichiometric cells of this period were tried.", "definition": "Energies are for each Å of one dislocation, as the mean of the two. The excess is over the same atoms in the perfect crystal, and depends on this cell. The core's energy is that less the array's anisotropic elastic energy and the fault's, such that a lone dipole of width d along x has 2 E_core + 2 K ln(d/b) + γd. So it depends on the choice of b as the core's radius. The excess volume is the cell's over the crystal's for the same atoms, at the crystal's length along the line. Forms are compared by the core's energy, with r²SCAN's elastic and fault energies in every method.", "known_errors": "This kind of calculation missed its check against measurements. Only 4 of 11 HSE06 level depths were within a factor of 1.5 (median error 61%), and those of partials in CdTe, ZnSe and GaN, which charge each other in these cells, were 680–850% too deep. r²SCAN matched 9 of 11 imaged forms, no better than guessing, missing AlN's edge and GaN's mixed core. Two spacings in CdTe were 1% and 11% too wide. Energies and bond lengths are unchecked. For the lowest forms of 12 partials and Lomer dislocations, a cell with 1.8 times the atoms changed the core's energy by 0.005 eV/Å (2%) on average, and the array's HSE06 gap by 0.05 eV (5%). Split and metallic cores can change several times as much. In 19 random cases, twice as many leaps from another seed found a lower form twice, by up to 0.015 eV/Å (4%), and once missed the first search's, by 0.07 eV/Å (12%). In 58 tests of r²SCAN, PBEsol and RPBE on small cells, these settings gave forces within 0.5% of those at 600 eV with the default cores.", "excess_energy_eV_per_ang": {"r²SCAN": 1.206, "HSE06": 1.188, "dielectric-dependent r²SCAN hybrid": 1.242}, "agreement": "They span 0.054 eV/Å, or 4% of their mean size.", "in_r²SCAN": {"core_energy_eV_per_ang": 0.98, "elastic_energy_eV_per_ang": 0.215, "prefactor_K_eV_per_ang": 0.36, "fault_energy_mJ_per_m2": 19, "excess_volume_ang3_per_ang": 0.3, "crystal": {"lattice_ang": {"a": 5.478}, "stiffness_GPa": {"C11": 137, "C12": 67, "C44": 67}}}, "forms": {"energy_over_r²SCAN's_lowest_form_eV_per_ang": {"Al core: 5/7 ring, with every atom fourfold; P core: a bonding that the learned potential proposed (rings as seen along the line)": {"r²SCAN": 0.0, "HSE06": 0.0, "dielectric-dependent r²SCAN hybrid": 0.0}, "Al core: 5/7 ring, with every atom fourfold; P core: a bonding that a classical potential proposed (rings as seen along the line)": {"r²SCAN": 0.024, "HSE06": 0.023, "dielectric-dependent r²SCAN hybrid": 0.024}}, "agreement": "No method puts another form more than 0.005 eV/Å below r²SCAN's lowest.", "starts_that_gave_no_form_of_their_own": {"5/7 ring, with every atom fourfold": "It became another, higher form."}}, "Kohn_Sham_levels": {"about": "In eV above the perfect crystal's valence edge, as the potential at the atoms farthest from the cores places it, and at the mesh's k-points. Each lowest_empty_level includes any fall that r²SCAN finds on a mesh with 3×3 points across the line, which catches valleys away from Γ. They include the shifts from the array's strain and its fault. Where has_gap is false, bands overlap or are partly filled. bands has up to four filled and four empty ones that reach into the gap (in a magnetic cell each is one spin's), each as its lowest and highest level, its filling, and at its end nearest mid-gap its shares within 2.3 bonds of the Al core and the P core (where an even spread gives 0.12).", "r²SCAN": {"crystal's_gap": 1.92, "highest_filled_level": 1.14, "lowest_empty_level": 1.4, "has_gap": true}, "HSE06": {"crystal's_gap": 2.28, "highest_filled_level": 1.25, "lowest_empty_level": 1.75, "has_gap": true, "sum_of_the_moments'_sizes_muB": 0.34, "bands": [[0.31, 0.4, 1.0, 0.0, 0.88], [0.31, 0.4, 1.0, 0.0, 0.88], [0.53, 1.25, 1.0, 0.92, 0.0], [0.53, 1.25, 1.0, 0.92, 0.0], [1.75, 2.4, 0.0, 0.92, 0.0], [1.76, 2.4, 0.0, 0.92, 0.0]]}, "dielectric-dependent r²SCAN hybrid": {"crystal's_gap": 2.58, "highest_filled_level": 1.21, "lowest_empty_level": 2.06, "has_gap": true, "sum_of_the_moments'_sizes_muB": 0.41}}, "structure_in_r²SCAN": {"about": "z is along the line, and y normal to {111}. The atoms nearest to a core are given as element, x, y and z in Å from its middle, and Löwdin charge in e (less the cell's mean). Atoms count as bonded within 1.2 times the crystal's bond, and like ones that share no unlike neighbour within 1.22 times their covalent radii's sum and 1.4 bonds (1.5 if both lack a neighbour). A core is named after the element of most of its oddly bonded atoms.", "cell_ang": [[20.15, -20.52, -0.02], [20.2, 20.52, -0.05], [0.0, 0.0, 7.75]], "Al core": {"period_ang": 3.87, "in_7.75_ang_of_line": {"rings_of_3_4_5_or_7_atoms": {"5": 4, "7": 6}, "atoms_without_their_four_usual_neighbours": {"Al bonded to 2 Al and 2 P": 4}}, "shortest_and_longest_bonds_ang": {"Al–P": [2.3, 2.55], "Al–Al": [2.58, 2.69]}, "least_and_greatest_bond_angle_deg": [83, 138], "least_and_greatest_Voronoi_volume_percent_over_the_crystal's": [-10.0, 11.3], "electron's_potential_energy_around_it_over_the_far_atoms'_eV": 0.02, "atoms": ["Al 0.59 -1.05 7.21 0.16", "Al 0.60 -1.05 3.33 0.16", "Al 1.32 0.58 5.34 0.14", "Al 1.32 0.58 1.47 0.14", "P -1.43 -1.83 2.35 -0.38", "P -1.43 -1.83 6.23 -0.38", "Al -2.42 -0.76 4.23 0.39", "Al -2.43 -0.76 0.36 0.39", "P -2.29 1.78 0.11 -0.39", "P -2.29 1.78 3.99 -0.39", "P 1.00 2.84 1.88 -0.37", "P 1.00 2.84 5.76 -0.37", "Al -0.27 3.23 7.71 0.41", "Al -0.27 3.23 3.84 0.41", "P 2.30 -2.64 7.56 -0.39", "P 2.30 -2.64 3.69 -0.39", "P 3.59 0.21 5.59 -0.38", "P 3.60 0.21 1.72 -0.38", "Al 3.51 -2.09 1.76 0.40", "Al 3.52 -2.09 5.63 0.41", "Al -3.47 2.59 5.91 0.38", "Al -3.47 2.59 2.04 0.38", "Al -1.31 -4.27 6.05 0.40", "Al -1.31 -4.27 2.18 0.40"]}, "P core": {"period_ang": 7.75, "in_7.75_ang_of_line": {"rings_of_3_4_5_or_7_atoms": {"5": 4, "7": 8}, "atoms_without_their_four_usual_neighbours": {"P bonded to 2 Al and 1 P": 2, "P bonded to 2 Al and 2 P": 1, "P bonded to 3 Al and 1 P": 2}}, "shortest_and_longest_bonds_ang": {"Al–P": [2.28, 2.66], "P–P": [2.19, 2.25]}, "least_and_greatest_bond_angle_deg": [82, 149], "least_and_greatest_Voronoi_volume_percent_over_the_crystal's": [-15.2, 15.8], "electron's_potential_energy_around_it_over_the_far_atoms'_eV": 0.04, "atoms": ["P -0.38 -0.97 3.43 0.03", "P 0.26 1.13 5.95 -0.24", "Al 1.65 -0.21 2.35 0.42", "Al 1.56 -0.78 6.05 0.37", "Al -1.76 1.00 3.81 0.36", "P -0.42 -2.03 5.42 -0.22", "Al -1.71 1.26 7.43 0.39", "P -0.58 -2.09 1.57 -0.32", "P -2.79 0.59 1.69 -0.40", "P 1.52 2.44 2.06 -0.39", "P 2.70 -1.20 0.32 -0.37", "P -3.04 0.54 5.68 -0.39", "P 2.90 -1.22 4.10 -0.39", "Al -2.79 -1.73 5.69 0.39", "P 1.48 2.95 5.93 -0.19", "Al -2.86 -1.72 1.73 0.38", "Al 0.54 3.75 3.88 0.38", "P -1.75 3.37 3.82 -0.40", "Al 0.54 3.77 0.19 0.39", "P -1.78 3.55 7.72 -0.41", "Al -0.56 -4.40 1.87 0.37", "Al -0.49 -4.42 5.64 0.38"]}}, "run_times": ["r²SCAN relaxations of a clean dipole's atoms and cell, in the DFT code, 5 runs (312 atoms): 441 to 694 s each on 16 vCPUs (AMD EPYC).", "r²SCAN band edges of a clean dipole, in the DFT code, 2 runs (312 atoms): 81 to 82 s each on 16 vCPUs (AMD EPYC).", "r²SCAN band edges of a clean dipole, in the DFT code (312 atoms): 25 s on one H200.", "r²SCAN single point of a clean dipole, with a search for lower electronic states, in the DFT code (312 atoms): 934 s on 16 vCPUs (AMD EPYC).", "HSE06 single point of a clean dipole, with a search for lower electronic states, in the DFT code (312 atoms): 44 s on one H200.", "dielectric-dependent r²SCAN hybrid single point of a clean dipole, with a search for lower electronic states, in the DFT code (312 atoms): 125 s on one H100.", "r²SCAN relaxations of the stacking fault alone, in the DFT code (14 atoms): 44 s on 8 vCPUs (AMD EPYC).", "a search for other forms of the cores, with the learned potential PET-MAD, 3 runs (312 atoms): 484 to 618 s each on 16 vCPUs (AMD EPYC).", "r²SCAN single point of the perfect supercell, with a search for lower electronic states, in the DFT code (288 atoms): 145 s on 16 vCPUs (AMD EPYC).", "HSE06 single point of the perfect supercell, with a search for lower electronic states, in the DFT code (288 atoms): 24 s on one H200.", "dielectric-dependent r²SCAN hybrid single point of the perfect supercell, with a search for lower electronic states, in the DFT code (288 atoms): 34 s on one H200."]}